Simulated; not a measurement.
{"series": "Adsorption of PH3 on monoclinic ZrO₂(-111), beyond DFT", "what_changes": "how the surface is ended", "about": "These values are gathered from the members' own records, and the series may have further members that aren't given here. A pair of members is compared in the methods that have both. The methods disagree on it if two put it in opposite orders, each by more than any stated margin, and it's otherwise too close to tell if one is within that margin. Signs are counted likewise. A percentage is null where the mean size is within the margin. Agreement between methods doesn't show that they're right.", "quantities": [{"quantity": "adsorption energy, in eV", "methods_and_checks": ["Plane-wave PAW DFT, with one adsorbate in a periodic slab's cell. A learned potential proposed the poses, r²SCAN+rVV10 relaxed the best, and the other functionals took its lowest structure, which they relaxed again on metals and left as it was elsewhere, so another form may be lower in them. Each value is for the lowest structure found in which the adsorbate stays whole, counted from the clean slab and the free adsorbate, and is negative for binding. A member that reacted in every start, or in effect in its lowest structure, is missing. Reactions weren't searched for and no barrier was calculated, so a member with no remark on a lower product may be only metastable too. Members can also differ in their cell, as each one's coverage shows, and unlike surfaces in their slab's thickness and in how fully they're ended. The methods beyond DFT are single points on r²SCAN+rVV10's structures. The RPA takes the whole slab and PBEsol's orbitals, and rSE adds renormalised single excitations. A CCSD(T)-corrected value is RPA+rSE's on the slab, or failing that r²SCAN+rVV10's, plus CCSD(T)'s difference from it on a capped cluster."], "members": [{"member": "bare monoclinic ZrO₂(-111)", "note": "0.8 per nm²; P bonded to the surface's Zr at 2.88 Å; in r²SCAN+rVV10 its class is unchecked against measurements; in RPA+rSE its class is unchecked against measurements", "RPA+rSE": -0.74, "RPA": -0.63, "r²SCAN+rVV10": -0.7, "rev-vdW-DF2": -0.63, "RPBE-D3": -0.59, "HSE06-D3": -0.82, "ωB97M-V": -0.71}, {"member": "hydroxylated monoclinic ZrO₂(-111), with 4.5 bridging OH per nm²", "note": "0.8 per nm²; P bonded to the surface's Zr at 2.95 Å; in r²SCAN+rVV10 its class is unchecked against measurements; in RPA+rSE its class is unchecked against measurements", "RPA+rSE": -0.63, "RPA": -0.52, "r²SCAN+rVV10": -0.6, "rev-vdW-DF2": -0.53, "RPBE-D3": -0.51, "HSE06-D3": -0.72, "ωB97M-V": -0.62}], "agreement": {"margin": 0.05, "all methods": {"on_each_member's_sign": {"agree": 2, "disagree": 0}, "on_each_pair's_order": {"agree": 1, "disagree": 0}}, "RPA against RPA+rSE": {"on_each_member's_sign": {"agree": 2, "disagree": 0}, "on_each_pair's_order": {"agree": 1, "disagree": 0}, "mean_difference": 0.11, "mean_absolute_difference_as_percent_of_the_mean_size": 16.1, "mean_absolute_difference_in_changes_between_members_as_percent_of_their_mean_size": 0.0}, "r²SCAN+rVV10 against RPA+rSE": {"on_each_member's_sign": {"agree": 2, "disagree": 0}, "on_each_pair's_order": {"agree": 1, "disagree": 0}, "mean_difference": 0.035, "mean_absolute_difference_as_percent_of_the_mean_size": 5.1, "mean_absolute_difference_in_changes_between_members_as_percent_of_their_mean_size": 9.1}, "rev-vdW-DF2 against RPA+rSE": {"on_each_member's_sign": {"agree": 2, "disagree": 0}, "on_each_pair's_order": {"agree": 1, "disagree": 0}, "mean_difference": 0.105, "mean_absolute_difference_as_percent_of_the_mean_size": 15.3, "mean_absolute_difference_in_changes_between_members_as_percent_of_their_mean_size": 9.1}, "RPBE-D3 against RPA+rSE": {"on_each_member's_sign": {"agree": 2, "disagree": 0}, "on_each_pair's_order": {"agree": 1, "disagree": 0}, "mean_difference": 0.135, "mean_absolute_difference_as_percent_of_the_mean_size": 19.7, "mean_absolute_difference_in_changes_between_members_as_percent_of_their_mean_size": 27.3}, "HSE06-D3 against RPA+rSE": {"on_each_member's_sign": {"agree": 2, "disagree": 0}, "on_each_pair's_order": {"agree": 1, "disagree": 0}, "mean_difference": -0.085, "mean_absolute_difference_as_percent_of_the_mean_size": 12.4, "mean_absolute_difference_in_changes_between_members_as_percent_of_their_mean_size": 9.1}, "ωB97M-V against RPA+rSE": {"on_each_member's_sign": {"agree": 2, "disagree": 0}, "on_each_pair's_order": {"agree": 1, "disagree": 0}, "mean_difference": 0.02, "mean_absolute_difference_as_percent_of_the_mean_size": 2.9, "mean_absolute_difference_in_changes_between_members_as_percent_of_their_mean_size": 18.2}}}]}